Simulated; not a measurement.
{"material": "amorphous Si₇₈Y₂₂ oxynitride with 38% N", "family": "silicate, aluminate and oxynitride glasses", "design": {"Al": 0, "Mg": 0, "Sr": 0, "La": 0, "Y": 22, "Sc": 0, "Ta": 0, "Ti": 0, "nitrogen": 38}, "nominal_atomic_percent": {"Si": 30.14, "Y": 8.5, "O": 38.05, "N": 23.32}, "method": "One small cell of this glass, which a learned potential quenched from the melt. r²SCAN in the DFT code relaxed the atoms without spin, in a cell whose volume the potential had set, and HSE06 was run on the result. A gap lies between a cell's highest filled and lowest empty levels at Γ, so tail and defect states count. The formation energy is from the elements' crystals and O₂ and N₂ molecules, with no correction. The quench is many orders of magnitude faster than any real melt's, and the glass has no hydrogen or pores, so a deposited film may be denser or lighter. This composition may crystallise, unmix or lose nitrogen when it is really melted.", "check_against_measurements": "None of these values has been checked against measurements.", "atoms_in_the_cell": {"N": 18, "O": 30, "Si": 24, "Y": 6}, "shows_crystalline_order": false, "formation_energy_ev_per_atom": -2.309, "r2scan_gap_ev": 3.5, "hse06_gap_ev": 4.367, "relaxation": {"converged": true, "steps": 7, "energy_change_ev": -0.153, "largest_force_left_ev_per_angstrom": 0.055}, "structure_from_the_learned_potential": {"cubic_cell_side_angstrom": 10.0, "positions_angstrom": {"N": [[9.492, 1.36, 7.773], [0.702, 2.223, 3.61], [2.266, 1.137, 8.077], [1.999, 6.543, 8.21], [0.957, 3.756, 8.154], [0.811, 0.668, 5.479], [7.4, 5.971, 5.901], [0.326, 2.261, 0.906], [9.777, 6.174, 7.267], [5.735, 6.592, 4.187], [4.59, 7.615, 9.21], [8.627, 0.102, 0.286], [2.131, 8.638, 0.069], [7.385, 6.429, 8.753], [5.718, 0.159, 3.428], [7.992, 1.355, 4.768], [3.164, 3.177, 9.768], [6.398, 8.481, 1.273]], "O": [[7.468, 5.222, 1.208], [5.306, 2.042, 8.21], [3.844, 8.583, 5.032], [9.794, 5.5, 9.849], [1.459, 9.807, 2.723], [4.735, 0.757, 0.772], [2.909, 6.632, 3.396], [5.146, 5.245, 7.921], [3.924, 8.619, 2.126], [2.099, 4.011, 2.118], [5.076, 0.623, 5.978], [7.7, 2.583, 1.815], [9.543, 4.373, 2.554], [8.394, 9.49, 2.818], [7.098, 4.215, 3.655], [3.314, 3.505, 6.983], [7.346, 8.733, 5.081], [7.786, 2.19, 9.44], [1.576, 7.417, 5.528], [5.757, 7.731, 6.916], [4.712, 4.461, 1.454], [8.881, 7.498, 1.065], [5.465, 4.068, 5.606], [9.606, 3.179, 5.823], [7.019, 0.098, 7.877], [3.621, 5.915, 5.852], [0.618, 8.889, 7.475], [2.864, 6.037, 0.646], [8.205, 4.014, 7.664], [3.25, 1.04, 4.105]], "Si": [[0.922, 0.481, 7.189], [9.582, 3.071, 7.441], [7.372, 9.987, 4.011], [5.219, 9.566, 1.841], [0.985, 7.37, 7.04], [9.603, 1.839, 4.885], [2.467, 2.857, 8.246], [8.004, 8.891, 1.343], [6.527, 7.422, 5.474], [7.982, 4.122, 2.333], [4.293, 4.703, 6.633], [3.076, 7.122, 4.909], [8.221, 0.694, 8.718], [0.687, 3.213, 2.254], [8.754, 1.78, 0.782], [1.638, 0.832, 3.972], [4.453, 0.06, 4.602], [8.352, 6.204, 0.181], [3.149, 4.386, 0.937], [2.929, 7.316, 9.43], [8.179, 5.672, 7.355], [0.732, 5.406, 8.497], [5.705, 6.775, 8.294], [6.425, 5.159, 4.754]], "Y": [[1.648, 7.784, 2.026], [2.189, 0.774, 0.523], [6.593, 2.138, 6.472], [5.538, 2.762, 0.139], [4.788, 9.885, 8.071], [5.0, 6.67, 2.036]]}}, "structure_relaxed_by_dft": {"cubic_cell_side_angstrom": 10.0, "positions_angstrom": {"N": [[9.468, 1.357, 7.724], [0.71, 2.212, 3.615], [2.238, 1.147, 8.07], [1.995, 6.534, 8.224], [0.948, 3.752, 8.17], [0.806, 0.628, 5.462], [7.408, 5.965, 5.915], [0.311, 2.276, 0.927], [9.772, 6.196, 7.27], [5.779, 6.604, 4.178], [4.567, 7.614, 9.17], [8.607, 0.136, 0.286], [2.108, 8.613, 0.103], [7.373, 6.406, 8.754], [5.735, 0.12, 3.414], [7.999, 1.345, 4.766], [3.184, 3.198, 9.748], [6.392, 8.494, 1.248]], "O": [[7.472, 5.274, 1.245], [5.316, 1.994, 8.215], [3.852, 8.579, 5.048], [9.762, 5.495, 9.836], [1.471, 9.825, 2.693], [4.685, 0.734, 0.769], [2.93, 6.609, 3.418], [5.136, 5.237, 7.924], [3.935, 8.605, 2.161], [2.101, 3.996, 2.109], [5.082, 0.611, 5.964], [7.674, 2.63, 1.785], [9.54, 4.379, 2.584], [8.391, 9.498, 2.797], [7.105, 4.217, 3.672], [3.296, 3.523, 6.972], [7.38, 8.731, 5.089], [7.769, 2.198, 9.412], [1.6, 7.443, 5.554], [5.78, 7.735, 6.917], [4.693, 4.477, 1.458], [8.878, 7.525, 1.037], [5.473, 4.068, 5.616], [9.635, 3.167, 5.812], [7.042, 0.069, 7.865], [3.658, 5.959, 5.887], [0.645, 8.892, 7.521], [2.83, 6.04, 0.656], [8.226, 4.013, 7.65], [3.257, 1.016, 4.103]], "Si": [[0.913, 0.47, 7.165], [9.592, 3.069, 7.426], [7.39, 9.974, 4.006], [5.207, 9.549, 1.828], [0.989, 7.379, 7.057], [9.616, 1.819, 4.889], [2.466, 2.86, 8.24], [7.996, 8.907, 1.32], [6.559, 7.422, 5.478], [7.976, 4.148, 2.341], [4.291, 4.708, 6.635], [3.084, 7.125, 4.921], [8.214, 0.705, 8.705], [0.685, 3.224, 2.276], [8.739, 1.819, 0.765], [1.648, 0.826, 3.969], [4.468, 0.041, 4.579], [8.342, 6.228, 0.183], [3.146, 4.399, 0.934], [2.926, 7.305, 9.453], [8.187, 5.667, 7.359], [0.724, 5.412, 8.487], [5.694, 6.764, 8.287], [6.429, 5.167, 4.769]], "Y": [[1.647, 7.801, 2.054], [2.161, 0.758, 0.517], [6.585, 2.1, 6.458], [5.504, 2.734, 0.145], [4.81, 9.856, 8.067], [5.0, 6.684, 2.066]]}}, "run_times": ["a learned potential's quench at 7 K/ps in LAMMPS, 4 melts to a run, 4 runs (396 to 404 atoms): 3,848 to 6,528 s each on 4 vCPUs (AMD EPYC, Intel Xeon).", "a learned potential's quench of 6 small cells in LAMMPS (80 atoms): 378 s on 4 vCPUs (AMD EPYC).", "r²SCAN relaxation, 6 runs (78 to 83 atoms): 38 to 78 s each on 16 vCPUs (AMD EPYC, Intel Xeon).", "r²SCAN single point, 6 runs (78 to 83 atoms): 4 to 12 s each on 16 vCPUs (AMD EPYC, Intel Xeon).", "HSE06 single point, 6 runs (78 to 83 atoms): 10 to 25 s each on 16 vCPUs (AMD EPYC)."]}